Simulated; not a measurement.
{"series": "Adsorption of butyl compounds, BuX, on TiN(111), with a full layer of O in the places of the next N, and H on one O in three", "what_changes": "the head group X", "about": "These values are gathered from the members' own records, and the series may have further members that aren't given here. A pair of members is compared in the methods that have both. The methods disagree on it if two put it in opposite orders, each by more than any stated margin, and it's otherwise too close to tell if one is within that margin. Signs are counted likewise. A percentage is null where the mean size is within the margin. Agreement between methods doesn't show that they're right.", "quantities": [{"quantity": "adsorption energy, in eV", "methods_and_checks": ["Plane-wave PAW DFT, with one adsorbate in a periodic slab's cell. A learned potential proposed the poses, r²SCAN+rVV10 relaxed the best, and the other functionals took its lowest structure, which they relaxed again on metals and left as it was elsewhere, so another form may be lower in them. Each value is for the lowest structure found in which the adsorbate stays whole, counted from the clean slab and the free adsorbate, and is negative for binding. A member that reacted in every start, or in effect in its lowest structure, is missing. Reactions weren't searched for and no barrier was calculated, so a member with no remark on a lower product may be only metastable too. Members can also differ in their cell, as each one's coverage shows, and unlike surfaces in their slab's thickness and in how fully they're ended."], "members": [{"member": "BuNH2", "note": "1.1 per nm²; hydrogen-bonded; the search also met a lower product of a reaction, at -1.22 eV in r²SCAN+rVV10; its class is unchecked against measurements", "r²SCAN+rVV10": -1.14, "rev-vdW-DF2": -1.07, "vdW-DF2": -0.94}, {"member": "BuOH", "note": "1.1 per nm²; hydrogen-bonded; its class is unchecked against measurements", "r²SCAN+rVV10": -0.97, "rev-vdW-DF2": -0.87, "vdW-DF2": -0.8}, {"member": "BuSH", "note": "1.1 per nm²; hydrogen-bonded; its class is unchecked against measurements", "r²SCAN+rVV10": -0.87, "rev-vdW-DF2": -0.79, "vdW-DF2": -0.74}, {"member": "BuPO3H2", "note": "0.6 per nm²; hydrogen-bonded; its class is unchecked against measurements", "r²SCAN+rVV10": -1.63, "rev-vdW-DF2": -1.51, "vdW-DF2": -1.3}], "agreement": {"margin": 0.05, "all methods": {"on_each_member's_sign": {"agree": 4, "disagree": 0}, "on_each_pair's_order": {"agree": 6, "disagree": 0}}, "rev-vdW-DF2 against r²SCAN+rVV10": {"on_each_member's_sign": {"agree": 4, "disagree": 0}, "on_each_pair's_order": {"agree": 6, "disagree": 0}, "mean_difference": 0.0925, "mean_absolute_difference_as_percent_of_the_mean_size": 8.0, "mean_absolute_difference_in_changes_between_members_as_percent_of_their_mean_size": 6.9}, "vdW-DF2 against r²SCAN+rVV10": {"on_each_member's_sign": {"agree": 4, "disagree": 0}, "on_each_pair's_order": {"agree": 6, "disagree": 0}, "mean_difference": 0.207, "mean_absolute_difference_as_percent_of_the_mean_size": 18.0, "mean_absolute_difference_in_changes_between_members_as_percent_of_their_mean_size": 25.7}}}]}